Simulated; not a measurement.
{"reaction": "Hf(CH3O)(MeCp)2(CH3) + cyclo[NHSiH2NHSiH2] → Hf(cyclo[NSiH2NHSiH2])(MeCp)2(CH3) + CH3OH", "site": "cyclo[NHSiH2NHSiH2] stands for a silazane ring of two Si. The surface is silicon nitride.", "what": "Exchange. It breaks Hf–O and H–N, and makes Hf–N and H–O.", "abbreviations": {"MeCp": "methylcyclopentadienyl, C6H7"}, "about": "In area-selective deposition, unwanted growth often starts at a few sites or flaws of the surface that should stay bare. This is one first reaction at such a site, of a precursor, a fragment of one, an inhibitor, a co-reactant or a by-product. The second reactant is a small molecule that stands for one site of a surface, and its other groups only cap the bonds that would go on into the solid. It's free in the gas, so it lacks the solid's stiffness, crowding and neighbouring sites, and a cap that bends round and binds can set a value or a trend. Each molecule is taken as a monomer, though some dimerise, as many of Al's do. The entropies and rates are those of two free molecules, so they don't give a chance of sticking to a surface. The reaction was listed by rule, so the same pair may react faster in another way, and its molecules may never have been made. A complex may be held by a cap, and needn't be the lowest. Formulas show which atoms were joined at the start, and no multiple bonds.", "method": {"program": "PySCF 2.15.1, in Gaussian basis sets with density fitting. Elements beyond Kr have scalar-relativistic core potentials, and lighter ones no relativity.", "search": "The learned potential OrbMol-v2 searched each molecule's shapes, conformers and spins. It sought the path from random guesses with the bonds half made, and by drawing the free molecules together, and followed each saddle down on both sides. Isomers of one complex are taken to interconvert freely.", "structures": "The lowest few forms of each molecule and the lowest path's saddles were relaxed in ωB97X-D3(BJ), in def2-TZVP with def2-SVP on C and H. So were that path's intermediates, and the reactants' complex and the deepest one where the potential binds them by over 34 kJ/mol, in one whole spin. That functional also gave the harmonic vibrations (by finite differences), the dipoles, the Mayer bond orders and the Hirshfeld charges, whose free atoms are spherical, spin-restricted Hartree–Fock ones.", "energies": "Single points on those structures in def2-TZVPD, with no counterpoise correction. ωB97M-V is the main method, and each molecule has the spin that is lowest in it. Open shells are unrestricted, and so is a singlet saddle, pair's complex or molecule with a partly filled d shell, where ωB97X-D3(BJ) finds that lower. Those states were tested for stability only in that functional, from which the others start. The d⁰ molecules of Cr, Ru and Os were tested too, unless a doubt says otherwise, but are taken as open shells only where all four functionals prefer that by 8 kJ/mol or more, since exact exchange favours it. Other singlet molecules are restricted and untested. r²SCAN has no exact exchange, and usually puts barriers too low. Spin–orbit coupling is left out, but for the levels of free O, OH and halogen atoms, which are from separate first-order PBE0 runs in our DFT code.", "thermal_terms": "Ideal gases at 1 bar, of rigid rotors with unscaled harmonic vibrations, each in one conformer. The entropy of modes under about 100 cm⁻¹ is damped by Grimme's formula. All the methods share these terms.", "rates": "Transition-state theory from the free reactants over each saddle, with Eckart's tunnelling. That is in series with their meeting, as hard spheres 5 Å across, and with the products' parting, by detailed balance with such a meeting (or for a single product, with its falling apart at kT/h). They're forward rates, in the limit of high pressure, with any complex in a steady state. An error of 10 kJ/mol changes one eightfold at 300 °C. The shared entropies' error can be tenfold too, and isn't in the spread."}, "known_errors": ["Against measurements on small molecules, ωB97M-V missed three of our five marks. Its reaction enthalpies are off by 7 kJ/mol on average (8%) in 27 cases with no transition metal, which passed, and by 20 (24%) in 14 with one, which missed. Its 16 rates of abstraction are off threefold on average, which passed. Its 12 other rates are off twentyfold, and their changes between like cases by 106%, which missed. The worst are its only two of transition metals: Ti(NMe2)4 with NH3 is ten million times too slow, for no known reason, and Fe(CO)4 with H2, which changes spin, 20,000 times too fast. Its 20 activation energies are off by 7 kJ/mol (42%), which missed. In that order CCSD(T), which lacks that Ti case, is off by 6%, 16%, elevenfold, eightfold and 21%. Four more cases have no calculated rate. Nearly all the rates are of silanes and germanes, and none is of Mo, W, Ru, Rh or Ir, nor of an exchange between centres, a silylation, an addition to an oxo or a transfer of O.", "In 47 random cases with a rate, most of them small, a separate search from other random starts gave one over ten times higher in 1 (2%), by 300,000 times, and over ten times lower in 2.", "DFT refines only the potential's lowest saddle for a stage, unless that fails. ", "No site's model was checked against a measurement on a surface. So a small difference between two sites may be chance."], "molecules": {"Hf(CH3O)(MeCp)2(CH3)": {"spin": "singlet", "reacting_bonds": ["Hf–O 1.95 Å, order 1.03"], "charges_e": ["Hf +0.56"], "dipole_D": 1.67, "symmetry_number": 1}, "cyclo[NHSiH2NHSiH2]": {"spin": "singlet", "reacting_bonds": ["H–N 1.00 Å, order 0.96"], "dipole_D": 0.0, "symmetry_number": 4}, "Hf(cyclo[NSiH2NHSiH2])(MeCp)2(CH3)": {"spin": "singlet", "reacting_bonds": ["Hf–N 2.07 Å, order 0.97"], "charges_e": ["Hf +0.56"], "dipole_D": 1.67, "symmetry_number": 1}, "CH3OH": {"spin": "singlet", "reacting_bonds": ["H–O 0.96 Å, order 0.98"], "dipole_D": 1.78, "symmetry_number": 1}}, "reaction_enthalpy_at_298_K_kJ_mol": {"ωB97M-V": 32.8, "PW6B95-D3(BJ)": 28.8, "PBE0-D3(BJ)": 28.1, "r²SCAN-D4": 38.9, "range": "10.8 kJ/mol, 34% of their mean size", "signs": "agree"}, "of_which_zero_point_kJ_mol": 3.0, "reaction_entropy_at_298_K_J_mol_K": -21.1, "ωB97M-V_reaction_free_energy_at_1_bar_kJ_mol": {"100 °C": 40.8, "200 °C": 43.1, "300 °C": 45.5, "400 °C": 48.0}, "paths": [{"whole_spin": "singlet", "tries": 184, "path": "The lowest found. A lower one may exist.", "stages": [{"saddle_between": "the reactants' complex and the products' complex, by descents on the potential, whose saddle is like this one", "imaginary_mode_cm-1": "818i", "enthalpy_over_the_free_reactants_at_298_K_kJ_mol": {"ωB97M-V": 42.3, "PW6B95-D3(BJ)": 40.0, "PBE0-D3(BJ)": 37.5, "r²SCAN-D4": 41.7, "range": "4.8 kJ/mol, 12% of their mean size", "signs": "agree"}, "of_which_zero_point_kJ_mol": 0.1, "entropy_at_298_K_J_mol_K": -212.4, "parting": ["Hf–O 2.32 Å, order 0.52", "H–N 1.26 Å, order 0.39"], "forming": ["Hf–N 2.29 Å, order 0.58", "H–O 1.20 Å, order 0.46"], "charge_on_the_first_reactants_atoms_e": 0.08, "structure_Å": "Hf 0.00 0.00 0.00; C 0.55 0.91 2.04; H 0.46 0.19 2.87; H 1.59 1.27 2.06; H -0.08 1.77 2.31; C 1.50 -1.88 -2.77; H 1.92 -0.97 -3.23; H 2.15 -2.73 -3.04; H 0.51 -2.06 -3.20; C 1.44 -1.74 -1.28; C 0.57 -2.43 -0.41; H -0.22 -3.11 -0.73; C 0.91 -2.11 0.94; H 0.43 -2.49 1.84; C 2.01 -1.22 0.90; H 2.52 -0.79 1.76; C 2.31 -0.96 -0.46; H 3.11 -0.32 -0.84; C -2.19 -0.33 2.93; H -1.82 0.58 3.43; H -1.59 -1.18 3.28; H -3.23 -0.50 3.26; C -2.14 -0.19 1.44; C -2.25 1.02 0.69; H -2.27 2.02 1.12; C -2.33 0.70 -0.68; H -2.40 1.41 -1.49; C -2.23 -0.71 -0.80; H -2.25 -1.28 -1.73; C -2.13 -1.25 0.51; H -2.08 -2.31 0.76; C -0.64 0.68 -3.40; H -1.39 -0.14 -3.45; H -0.01 0.61 -4.30; H -1.19 1.64 -3.44; O 0.14 0.57 -2.24; N 1.96 4.15 0.03; H 2.41 4.99 0.35; Si 0.31 3.65 -0.11; H -0.48 4.30 -1.20; H -0.50 3.77 1.13; N 0.85 2.05 -0.56; H 0.53 1.55 -1.67; Si 2.51 2.56 -0.38; H 3.28 2.45 -1.65; H 3.31 1.88 0.67"}], "lowest_complexes_found": [{"what": "the products' complex", "enthalpy_over_the_free_reactants_at_298_K_kJ_mol": {"ωB97M-V": -0.1, "PW6B95-D3(BJ)": -3.6, "PBE0-D3(BJ)": -4.4, "r²SCAN-D4": 7.4, "range": "11.8 kJ/mol, of values near zero", "signs": "differ"}, "entropy_at_298_K_J_mol_K": -177.9, "parting": ["Hf–O 3.69 Å, order 0.08", "H–N 1.97 Å, order 0.06"], "forming": ["Hf–N 2.09 Å, order 0.84", "H–O 0.98 Å, order 0.89"], "charge_on_the_first_reactants_atoms_e": 0.15}]}], "rates": {"°C": [100, 200, 300, 400], "log10_rate_constant_cm3_per_molecule_and_s": {"ωB97M-V": [-23.3, -21.9, -21.0, -20.3], "PW6B95-D3(BJ)": [-22.9, -21.7, -20.8, -20.1], "PBE0-D3(BJ)": [-22.6, -21.4, -20.6, -19.9], "r²SCAN-D4": [-23.2, -21.9, -20.9, -20.3], "range": [0.7, 0.5, 0.4, 0.4]}, "ωB97M-V_log10_chance_per_collision": [-13.7, -12.4, -11.5, -10.9], "ωB97M-V_limited_at_300_°C_by": "a saddle", "ωB97M-V_tunnelling_factor_at_the_highest_saddle": [1.5, 1.3, 1.2, 1.2]}, "doubts": ["Some of these results are doubtful; see the notes after them."], "notes_on_the_results": {"doubts": ["cyclo[NHSiH2NHSiH2] has an imaginary mode, of 164i cm⁻¹, which is counted as real. A lower structure may lie near.", "On the potential the singlet saddle's descent towards the reactants stops in a strained form, about 20 kJ/mol over them. The way between the two wasn't sought, so the barrier may be higher."]}, "run_times": ["search over shapes, conformers and spins, with the learned potential OrbMol-v2, 2 runs (36 to 40 atoms): 297 to 669 s each on 16 vCPUs (AMD EPYC).", "ωB97X-D3(BJ) relaxations and vibrations, and single points in four functionals, in PySCF (36 atoms): 8,254 s on 16 vCPUs (AMD EPYC).", "search over shapes, conformers and spins, with the learned potential OrbMol-v2, 2 runs (6 to 10 atoms): 12 to 28 s each on 4 vCPUs (AMD EPYC).", "ωB97X-D3(BJ) relaxations and vibrations, and single points in four functionals, in PySCF (10 atoms): 187 s on 8 vCPUs (AMD EPYC).", "ωB97X-D3(BJ) relaxations and vibrations, and single points in four functionals, in PySCF (40 atoms): 8,057 s on 32 vCPUs (AMD EPYC).", "ωB97X-D3(BJ) relaxations and vibrations, and single points in four functionals, in PySCF (6 atoms): 31 s on 4 vCPUs (AMD EPYC).", "search for a reaction's path, with the learned potential OrbMol-v2 (46 atoms): 3,822 s on 16 vCPUs (AMD EPYC).", "ωB97X-D3(BJ) saddle search and vibrations, and single points in four functionals, in PySCF (46 atoms): 14,869 s on 32 vCPUs (Intel Xeon).", "ωB97X-D3(BJ) relaxation of a complex, its vibrations, and single points in four functionals, in PySCF (46 atoms): 17,448 s on 32 vCPUs (AMD EPYC).", "search for a reaction's path, with the learned potential OrbMol-v2 (46 atoms): 2,187 s on 32 vCPUs (AMD EPYC)."]}